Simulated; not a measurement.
{"material": "P4/mmm SrNb₄O₆(001) on P-4m2 InGaAs₂(001) [zincblende (100)]", "family": "metals on semiconductors and insulators", "design": {"substrate": "InGaAs2", "film": "SrNb4O6", "fit": 1}, "method": "One abrupt interface between two stoichiometric slabs in vacuum, at 0 K, with the film strained to the substrate. Indices are on the axes of each space group's standard setting. Each crystal was relaxed beforehand in r²SCAN+rVV10 in VASP. The learned potential PET-MAD ranked its faces and endings, and with D3 chose the arrangement, and but for magnetic metals and some other magnets set the film's thinning and inner displacements and each slab's far face, which DFT holds as they are. r²SCAN+rVV10 in our DFT code (PAW, 480 eV, dipole correction) relaxed up to 6 Å on each side of the interface, and the same atoms of each slab alone, for up to three pairs of endings. The values are those of the pair with the highest work of separation less the cost of its two cuts, which is the potential's less what the bare slabs gain in DFT. Band edges are those of the unstrained bulk crystals in HSE06, plus any spin–orbit shift from r²SCAN in VASP, lined up by the atoms' potentials in each slab's middle, and followed to the interface along any field there.", "check_against_measurements": {"summary": "The barriers were compared with published measurements on 249 pairs, whatever face was measured and with a pair's two barriers related by its measured gap, and were 0.45 eV off for electrons and 0.53 for holes (root mean square), with the largest misses on wide gaps. Their differences between two substrates under one metal beat predicting none, though for electrons only narrowly without the gaps of over 5 eV, but those between two metals on one substrate didn't: they were 0.44 eV off against 0.38, though 70% of those measured at 0.2 eV or more had the right sign. The works were compared with those of 62 pairs, mostly from liquid drops on ceramics or glass and then raised by 28% (the median by which the solid metals' calculated surface energies exceed their liquids' measured surface tensions), and were 0.76 J/m² too high on average, most of all on nitrides, SiC and diamond, and their differences were worse than predicting none (1.04 against 0.54 J/m²). The dipole is unchecked. Where two metals' barriers were calculated to differ by 0.65 eV or more, the measured difference was typically a third of that, so a ranking of metals is the calculation's, and may not hold in real contacts. The 25 electron barriers that were calculated at 0.6 eV or less, with 1.5 eV or more for holes, were 0.5 eV too low on average. About a fifth of the library was added after this comparison: most of its magnets, ordered alloys and semimetals, every crystal of over 24 atoms, and those with Pr, Nd or a noble gas. Eleven electron barriers with those metals, seven of them Cr's, were then 0.77 eV off, or 0.43 without Cr on BN, which was 2.2 eV too low. Three more were stopped unfinished.", "properties": {"electron barrier": {"bar": "missed, with an error in a change of substrate of 0.63 eV, against a bar of 0.40 and 1.31 for predicting no change", "least_change_taken_as_resolved": "0.65 eV"}, "hole barrier": {"bar": "missed, with an error in a change of substrate of 0.80 eV, against a bar of 0.40 and 1.71 for predicting no change", "least_change_taken_as_resolved": "0.8 eV"}}, "failed": {"a barrier's change between two metals on one substrate": "an error of 0.44 eV, against a bar of 0.40 and 0.38 for predicting no change", "work of separation": "an error in a change of 1.04 J/m², against a bar of 0.45 and 0.54 for predicting no change"}}, "warnings": ["Under this face, InGaAs₂'s ordered cell has planes with unlike shares of In and Ga, where a random alloy's are alike. So its bare levels and the values belong to this ordering and ending, and needn't be the alloy's.", "InGaAs₂ is a small ordered cell, which stands for a crystal whose mixed atoms are usually disordered. Its gap and band edges may differ from a random one's by a few tenths of an eV.", "Nothing tests how far the two crystals would react in time, or whether this interface could be grown. Other faces, endings or oxygen contents can give very different values."], "caution": "Some of these results are doubtful; see the notes after them.", "substrate": {"formula": "InGaAs2", "space_group": "P-4m2", "lattice_lengths_A": [4.129, 4.129, 5.929], "face": "(001)", "cells_in_the_ending": 2, "outer_planes_before_relaxing": "Ga, As₂ at 1.4 Å, In₂ at 3.0 Å", "on_the_relaxed_bare_face": "each element's outermost atom lies at a depth of 0.0 Å for Ga, 0.0 Å for As and 1.7 Å for In", "hse06_gap_eV": 0.56, "r2scan_rvv10_gap_without_spin_orbit_coupling_eV": 0.33, "spin_orbit_coupling_included": true, "bare_ionisation_energy_eV": 4.89, "bare_electron_affinity_eV": 4.33}, "film": {"formula": "SrNb4O6", "space_group": "P4/mmm", "lattice_lengths_A": [4.162, 4.162, 16.19], "face": "(001)", "cells_in_the_ending": 1, "outer_planes_before_relaxing": "SrO, NbO₂ at 2.0 Å", "on_the_relaxed_bare_face": "each element's outermost atom lies at a depth of 0.0 Å for O, 0.3 Å for Sr and 1.9 Å for Nb", "note": "The lattice lengths are the unstrained crystal's, and the bare levels the strained film's.", "bare_work_function_eV": 1.67}, "fit": "2 cells of SrNb₄O₆(001) on 2 of InGaAs₂(001), with [1-10] along [110], in 34.1 Å² and 76 atoms; the film is strained by −0.8% and −0.8% in the plane and +0.5% along its normal", "values": {"electron_barrier_eV": -0.3, "hole_barrier_eV": 0.86, "work_of_separation_J_per_m2": 1.15, "shortest_distance_across_A": 1.96, "interface_dipole_eV": -2.36}, "standard_errors": {"electron_barrier_eV": 0.3, "hole_barrier_eV": 0.3, "interface_dipole_eV": 0.3}, "definitions": {"electron_barrier_eV": "The substrate's conduction edge less the Fermi level.", "hole_barrier_eV": "The Fermi level less the substrate's valence edge.", "work_of_separation_J_per_m2": "The energy to part the interface into two relaxed slabs, with the film still strained.", "shortest_distance_across_A": "The shortest distance between an atom of the substrate and one of the film.", "interface_dipole_eV": "How far joining raises the film's levels against the substrate's, from where a common vacuum level puts them.", "standard_errors": "Rough allowances for tied endings, a field in a slab, charge in r²SCAN's bands or a semimetal's gap on the k-mesh. They aren't statistical, and leave out the method's own error."}, "search": ["the learned potential PET-MAD, with D3's dispersion, relaxed 32 placings of 4 pairs of endings, and has a work of separation of 1.32 J/m² for this one", "InGaAs₂(001) is made neutral by a partly filled outer plane, and ends, before relaxing and in 2 cells of its face, in Ga, As₂ at 1.4 Å, In₂ at 3.0 Å", "SrNb₄O₆ ends, before relaxing and in one cell of its face, in SrO, NbO₂ at 2.0 Å", "InGaAs₂'s indices are on its ordered cell's axes, and its (001) is the (100) face of its parent zincblende"], "other_endings": ["in the same DFT with InGaAs₂ ending in In, As₂ at 1.6 Å, Ga₂ at 3.0 Å, which ranks 0.11 J/m² behind: electron barrier 0.01 eV, hole barrier 0.55 eV, dipole −2.31 eV and work of separation 1.08 J/m², with a bare ionisation energy of 4.52 eV for InGaAs₂ and O–In nearest across (its joined cell's furthest atom, of In, moved 1.13 Å; less sure, for charge in r²SCAN's own bands)", "in the same DFT with SrNb₄O₆ ending in NbO₂, Nb₂O at 2.2 Å, which ranks 0.12 J/m² behind: electron barrier −0.47 eV, hole barrier 1.03 eV, dipole −0.92 eV and work of separation 1.04 J/m², with a bare work function of 2.94 eV for SrNb₄O₆ and O–Ga nearest across (its joined cell's furthest atom, of Ga, moved 0.77 Å; less sure, for charge in r²SCAN's own bands, a negative barrier and a rearranged bare slab)"], "bonding": "shortest distance across 1.96 Å (O–Ga, the film's atom first); contacts within 1.17 times their covalent radii and 0.7 Å of both atoms' shortest: O–Ga 2.9 per nm² at 1.96 Å, Sr–As 11.7 per nm² at 3.24–3.41 Å", "structure": {"cell_A": [[4.129, 4.129, 0.0], [-4.129, 4.129, 0.0], [0.0, 0.0, 51.2]], "symbols": "Ga As As In In As As Ga Ga As As In In As As Ga Ga As As In In As As Ga Ga As As In In As As Ga O O Nb Nb Nb O Nb O O O Nb Nb Nb O O Sr O Nb O O O Sr O O Nb Nb Nb O Nb O O O Nb Nb Nb O O Sr O Nb O O O Sr", "substrate_atoms": 32, "positions_from_the_learned_potential_A": [[-2.06, 6.19, 6.57], [2.06, 4.36, 6.6], [-2.07, 3.89, 6.6], [-0.0, 8.25, 8.29], [-0.0, 4.12, 8.29], [0.0, 6.19, 9.91], [-0.0, 2.06, 9.91], [2.06, 2.06, 11.26], [-2.06, 2.06, 11.26], [2.06, 4.13, 12.62], [-2.06, 4.13, 12.62], [0.0, 0.0, 14.23], [0.0, 4.13, 14.23], [0.0, 6.19, 15.83], [0.0, 2.06, 15.83], [2.06, 2.06, 17.19], [-2.06, 2.06, 17.19], [2.06, 4.13, 18.55], [-2.06, 4.13, 18.55], [0.0, 0.0, 20.16], [0.0, 4.13, 20.16], [0.0, 6.19, 21.76], [0.0, 2.06, 21.76], [2.06, 2.06, 23.12], [-2.06, 2.06, 23.12], [2.06, 4.14, 24.49], [-2.07, 4.12, 24.51], [-0.01, 0.02, 26.06], [0.01, 4.15, 26.06], [-0.23, 6.21, 27.76], [0.23, 2.08, 27.76], [-2.06, 2.08, 28.29], [-2.06, 4.35, 44.63], [0.0, 6.42, 44.63], [-2.06, 2.29, 44.5], [-2.06, 4.34, 42.59], [0.0, 6.42, 42.59], [0.0, 0.22, 42.4], [-2.06, 2.29, 40.38], [-2.06, 4.35, 40.38], [0.0, 6.41, 40.38], [0.0, 0.22, 38.34], [-2.06, 4.35, 38.25], [0.0, 6.42, 38.25], [-2.06, 2.29, 36.29], [-2.06, 4.35, 36.11], [0.0, 6.42, 36.12], [0.01, 0.18, 34.33], [-2.06, 2.52, 34.14], [-2.06, 2.21, 32.25], [-2.06, 4.29, 31.93], [0.02, 6.34, 32.21], [2.07, 6.07, 30.22], [-0.09, 0.1, 30.38], [2.06, 4.35, 44.63], [0.0, 2.29, 44.63], [2.07, 2.29, 44.5], [2.07, 4.34, 42.59], [0.0, 2.29, 42.59], [0.0, 4.35, 42.4], [2.07, 2.29, 40.38], [2.06, 4.35, 40.38], [0.0, 2.28, 40.38], [0.0, 4.35, 38.34], [2.07, 4.35, 38.25], [0.0, 2.29, 38.25], [2.07, 2.29, 36.29], [2.07, 4.35, 36.11], [0.0, 2.29, 36.12], [-0.02, 4.31, 34.33], [2.06, 2.12, 34.17], [2.07, 2.21, 32.21], [2.07, 4.36, 32.54], [-0.02, 2.21, 32.21], [2.07, 2.77, 30.43], [0.1, 4.23, 30.38]], "relaxed_positions_A": [[-2.06, 6.19, 6.57], [2.06, 4.36, 6.6], [-2.07, 3.89, 6.6], [-0.0, 8.25, 8.29], [-0.0, 4.12, 8.29], [0.0, 6.19, 9.91], [-0.0, 2.06, 9.91], [2.06, 2.06, 11.26], [-2.06, 2.06, 11.26], [2.06, 4.13, 12.62], [-2.06, 4.13, 12.62], [0.0, 0.0, 14.23], [0.0, 4.13, 14.23], [0.0, 6.19, 15.83], [0.0, 2.06, 15.83], [2.06, 2.06, 17.19], [-2.06, 2.06, 17.19], [2.06, 4.13, 18.55], [-2.06, 4.13, 18.55], [0.0, 0.0, 20.16], [0.0, 4.13, 20.16], [0.0, 6.19, 21.76], [0.0, 2.06, 21.76], [2.06, 2.06, 23.12], [-2.06, 2.06, 23.12], [2.06, 4.13, 24.47], [-2.06, 4.12, 24.48], [-0.01, -0.01, 26.09], [0.01, 4.12, 26.08], [-0.25, 6.17, 27.74], [0.25, 2.04, 27.74], [-2.06, 2.26, 28.3], [-2.07, 4.37, 44.61], [-0.0, 6.43, 44.61], [-2.06, 2.31, 44.48], [-2.06, 4.36, 42.57], [-0.0, 6.43, 42.57], [0.0, 0.24, 42.38], [-2.06, 2.3, 40.37], [-2.07, 4.37, 40.37], [0.0, 6.43, 40.37], [0.0, 0.24, 38.32], [-2.06, 4.37, 38.23], [0.0, 6.43, 38.23], [-2.06, 2.3, 36.27], [-2.06, 4.37, 36.1], [0.0, 6.43, 36.1], [0.01, 0.2, 34.34], [-2.06, 2.5, 34.14], [-2.06, 2.22, 32.25], [-2.06, 4.33, 31.94], [0.01, 6.36, 32.21], [2.06, 6.1, 30.24], [-0.09, 0.12, 30.33], [2.06, 4.37, 44.61], [-0.0, 2.3, 44.61], [2.07, 2.31, 44.48], [2.07, 4.36, 42.57], [-0.0, 2.3, 42.57], [0.0, 4.37, 42.38], [2.07, 2.3, 40.37], [2.06, 4.37, 40.37], [0.0, 2.3, 40.37], [0.0, 4.37, 38.32], [2.06, 4.37, 38.23], [0.0, 2.3, 38.23], [2.06, 2.3, 36.27], [2.07, 4.37, 36.1], [0.0, 2.3, 36.1], [-0.01, 4.33, 34.34], [2.06, 2.16, 34.16], [2.06, 2.23, 32.2], [2.06, 4.37, 32.54], [-0.01, 2.23, 32.21], [2.06, 2.8, 30.43], [0.09, 4.25, 30.33]], "largest_force_eV_per_A": 0.052}, "notes_on_the_results": {"known_limit": "Against measurements of liquid metals on crystals with a gap, this method's works of separation did worse than predicting no change. They are those of ideal, clean faces, and can be many times the measured ones, above all on diamond, SiC and nitrides. ", "warnings": ["InGaAs₂'s bare levels, and so the dipole, are those of its partly filled plane, and may be far from a real surface's. So may the line-up, where the crystals hardly bond.", "The Fermi level has reached r²SCAN's own conduction band, whose carriers hold it back, so the barriers are less sure. The edges are read just behind the relaxed atoms.", "A negative barrier's size isn't reliable, since the edges were corrected after the charge had settled, and the k-mesh misses the band's extremum. It means that there is little or no barrier, and that the other is about the gap.", "Alone, the slab of InGaAs₂ has rearranged, moving an atom of Ga by 1.2 Å, much as in the joined cell. Its bare levels are that slab's, and the work is measured against it."]}, "run_times": ["structure search with the learned potential PET-MAD and D3 (76 atoms): 179 s on 16 vCPUs (Intel Xeon).", "r²SCAN+rVV10 potentials and edges of a bulk crystal in our DFT code (4 atoms): 6 s on 16 vCPUs (AMD EPYC).", "HSE06 band edges of a bulk crystal in our DFT code (4 atoms): 7 s on 16 vCPUs (AMD EPYC).", "r²SCAN+rVV10 relaxation of a slab in our DFT code, 6 runs (32 to 76 atoms): 33 to 613 s each on 16 vCPUs (AMD EPYC, Intel Xeon).", "r²SCAN+rVV10 single point of a slab in our DFT code, 4 runs (32 to 76 atoms): 41 to 324 s each on 16 vCPUs (AMD EPYC, Intel Xeon).", "r²SCAN+rVV10 relaxation of a slab in our DFT code (44 atoms): 162 s on 16 vCPUs (AMD EPYC).", "r²SCAN+rVV10 single point of a slab in our DFT code, 3 runs (44 to 76 atoms): 125 to 1,120 s each on 16 vCPUs (AMD EPYC, Intel Xeon)."]}